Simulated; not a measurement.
{"series": "Thermal ALD on Rh(100) with H2", "what_changes": "the metal's precursor", "about": "These values are gathered from the members' own records, and the series may have further members that aren't given here. A pair of members is compared in the methods that have both. The methods disagree on it if two put it in opposite orders, each by more than any stated margin, and it's otherwise too close to tell if one is within that margin. Signs are counted likewise. A percentage is null where the mean size is within the margin. Agreement between methods doesn't show that they're right.", "quantities": [{"quantity": "the lowest temperature at which the film grows, limited or not, in K", "methods_and_checks": ["Our own mean-field simulations of thermal ALD on one face of the film, every 25 °C from 50 to 650 °C, with rate constants from plane-wave DFT: rev-vdW-DF2's structures and vibrations, and each functional's single points. Doses are 10 Pa of the precursor for 2 s and 100 Pa of each co-reactant for 10 s. optB88-vdW is close kin to rev-vdW-DF2, and RPBE has no dispersion, which can give a molecule a false barrier to landing. The model has only the film's own surface and buries free carbon only where a quantity says so, so it can miss the decomposition that ends a real window. It assumes that by-products never return, so that an uphill cycle can run, that a dose of Si or B limits itself, and that just one layer of a compound film can react in a cycle, and mixes freely. It also assumes that H and a co-reactant's own species don't crowd the precursor's, though in DFT's layers they do. Many windows rest on that, so a note gives rev-vdW-DF2's value with shared crowding where it differs. Each cycle has its own list of steps, whose choice can change a carbon-bearing precursor's growth hundreds of times, and decide whether there is any. A full layer can jam, since a step's products need their whole size in it, which can give a false lack of growth. Growth can be very sensitive to those sizes: making one residue 7% smaller cut one cycle's a hundredfold, and giving fragments that differ only in H their own sizes, in place of one, moved some onsets by over 200 K, in several functionals alike. Growth counts as the film's where it's near its composition, the precursor doesn't go on depositing with its residues, and no one foreign solid stays favoured, with over one atom a nm² of its foreign elements on the face, through all the doses (in unlimited growth, the precursor's) of the last cycle, or of most of the last ones where they swing. One usually is after some dose, so a real film may be impure. Growth doesn't count as self-limited where a longer dose of the precursor, or of a co-reactant with Al or Zn, was found to raise the deposit steeply, to several layers. All four functionals put every checked deposition from a halide, a carbonyl or RuO4 too far uphill, by about half of its enthalpy's mean size, so a lack of growth, or etching, may be false even where they agree. This model missed our pass mark against published processes (70% of each outcome right, and temperatures within 50 K, better than guessing their median and 75% in order). So did an earlier version, whose cases guided its changes. It ran at its own doses, on flat faces, and is fitted to no case, but wasn't built blind to any. Growth counted, self-limited or not, at any temperature that the paper tried, unless one foreign solid stayed favoured. The figures are rev-vdW-DF2's. Its new cases are too few for a pass. Of 6 processes that grew the metal, it grew it in 3, but all of those are just old cases with one more dose. In 6 that grew an oxide or a nitride, it grew no metal, but nothing else either. For 7 precursors, its temperatures of decomposition were a mean 219 K from the published ones (42% of the absolute temperature; +162 K with its sign), or 120 K (23%; +40 K) if their carbon can become graphite, against 85 K for guessing their median. Many of the published ones are only upper bounds, and one is disputed. On the old cases, which are no test of the changes, it grew the metal in 19 of the 24 that did (RPBE in 4, and rev-vdW-DF2 in 2 if every adsorbate crowds every other), and wrongly in 3 of the 11 that didn't. It was off by 78 K (16%; +58 K) in 18 lowest reported temperatures of growth, against 47 K for guessing, and by 267 K (50%; +255 K) in 8 of decomposition, or 126 K (24%; +37 K) with graphite, against 86 K. Temperatures outside 50 to 650 °C count as those ends, and without graphite 9 of the 15 precursors didn't decompose below 650 °C. Most of the processes that grew the metal burn the ligands of Ru, Rh or Ir, and none confirms the model's growth from a chloride, or of a silicide or an aluminide. The model also missed our pass mark on published processes for Co, Cu, Ni, Pt, W and four nitrides, with no silicide or aluminide among them. They were listed beforehand, but the model was then changed after runs on closely related cycles, and a few weren't calculated. In rev-vdW-DF2 it grew the metal in 13 of 15 that did (7 if every adsorbate crowds every other, and 4 in RPBE), though two of those were only a Cu precursor's own decomposition. The count stayed at 13 until more of nitrogen's steps were added, which made it 14, but that came after these results had been seen, so the gain is no test. It grew the metal in just 2 of 12 more that had been set aside as poorer tests. It grew a conducting nitride in 2 of 10 that did, and only from 450 °C. Of 28 that gave an oxide, another nitride or nothing, it wrongly grew the conductor in 11 (4 with that crowding), and nothing in 14. With O₂ or O₃ as the only co-reactant, all 12 processes of Co, Cu, Ni and W really gave oxides, but it gave the metal in 7. It was off by a mean 122 K (23% of the absolute temperature; +89 K with its sign) in 11 lowest reported temperatures of growth, most of all on the nitrides, against 79 K for guessing their median. In 11 temperatures of decomposition, many only bounds and none on Cu or Ni, it was off by 264 K (51%; +264 K), or 135 K (26%; +84 K) with graphite, against 66 K. Those figures count as 650 °C the 2 that didn't grow below that, and the 7 that didn't decompose (1 with graphite)."], "members": [{"member": "Rh(C2H4)2(acac)", "note": "None up to 923 K in optB88-vdW and RPBE. With shared crowding, none. The cycles already deposit from 448 K in optB88-vdW (solid C), and only the favouring of that solid keeps this from counting. How much of it would form wasn't calculated. At 275 °C rev-vdW-DF2 favours solid C after Rh(C2H4)2(acac), by 0.66 eV an atom. The model keeps such atoms on top, for another dose to remove, so a real film may be less pure, or that solid. The precursor's carbon has no sink in the model's main runs, so any that stays shuts the face, and limits the growth by assumption. A lack of deposition by the precursor alone, or a window's upper end, is therefore no sign that it's stable. Only bare C atoms and chains become graphite, so any other fragments can jam the face, and delay that by over 100 K.", "rev-vdW-DF2": 498.0, "r²SCAN+rVV10": 473.0}, {"member": "Rh(C2H4)2Cp", "note": "None up to 923 K in optB88-vdW. Perhaps lower in RPBE. With shared crowding, 873 K. The cycles already deposit from 473 K in rev-vdW-DF2 (solid C) and 448 K in optB88-vdW (solid C), and only the favouring of that solid keeps this from counting. How much of it would form wasn't calculated. At 350 °C rev-vdW-DF2 favours solid C after Rh(C2H4)2Cp, by 0.82 eV an atom. The model keeps such atoms on top, for another dose to remove, so a real film may be less pure, or that solid. As the precursor lands, a ligand already lets go of much of its hold on the metal, so its binding includes that, and its first barriers aren't those of the whole molecule. Whether a search finds such a form is partly chance, and can make similar precursors' binding differ by over 2 eV. The precursor's carbon has no sink in the model's main runs, so any that stays shuts the face, and limits the growth by assumption. A lack of deposition by the precursor alone, or a window's upper end, is therefore no sign that it's stable. In the other limit, if its carbon can also become graphite with no barrier, which may be too easy, the precursor alone first goes on depositing at 225 °C in rev-vdW-DF2. Only bare C atoms and chains become graphite, so any other fragments can jam the face, and delay that by over 100 K.", "rev-vdW-DF2": 498.0, "r²SCAN+rVV10": 448.0, "RPBE": 323.0}, {"member": "Rh(CH2CHCH2)(CO)2", "note": "None up to 923 K in RPBE. With shared crowding, 773 K. The cycles already deposit from 323 K in RPBE (solid C), and only the favouring of that solid keeps this from counting. How much of it would form wasn't calculated. The model keeps such atoms on top, for another dose to remove, so a real film may be less pure, or that solid. The precursor's carbon has no sink in the model's main runs, so any that stays shuts the face, and limits the growth by assumption. A lack of deposition by the precursor alone, or a window's upper end, is therefore no sign that it's stable. Only bare C atoms and chains become graphite, so any other fragments can jam the face, and delay that by over 100 K. Near or below the simulated amounts of C*, DFT's layers rebuild the face or react, so their saturation is unsure, and a real face may go on reacting.", "rev-vdW-DF2": 373.0, "r²SCAN+rVV10": 398.0, "optB88-vdW": 348.0}, {"member": "Rh(CH2CHCH2)3", "note": "None up to 923 K in RPBE. Perhaps lower in rev-vdW-DF2, r²SCAN+rVV10 and optB88-vdW. With shared crowding, 773 K. The model keeps such atoms on top, for another dose to remove, so a real film may be less pure, or that solid. As the precursor lands, a ligand already lets go of much of its hold on the metal, so its binding includes that, and its first barriers aren't those of the whole molecule. Whether a search finds such a form is partly chance, and can make similar precursors' binding differ by over 2 eV. The precursor's carbon has no sink in the model's main runs, so any that stays shuts the face, and limits the growth by assumption. A lack of deposition by the precursor alone, or a window's upper end, is therefore no sign that it's stable. In the other limit, if its carbon can also become graphite with no barrier, which may be too easy, the precursor alone first goes on depositing at 200 °C in rev-vdW-DF2. Only bare C atoms and chains become graphite, so any other fragments can jam the face, and delay that by over 100 K. Near or below the simulated amounts of C*, DFT's layers rebuild the face or react, so their saturation is unsure, and a real face may go on reacting.", "rev-vdW-DF2": 323.0, "r²SCAN+rVV10": 323.0, "optB88-vdW": 323.0}, {"member": "Rh(CH2CHCHCH2)Cp", "note": "None up to 923 K in RPBE. Perhaps lower in optB88-vdW. With shared crowding, 748 K. The cycles already deposit from 323 K in rev-vdW-DF2 (solid C), and only the favouring of that solid keeps this from counting. How much of it would form wasn't calculated. At 350 °C rev-vdW-DF2 favours solid C after Rh(CH2CHCHCH2)Cp, by 1.04 eV an atom. The model keeps such atoms on top, for another dose to remove, so a real film may be less pure, or that solid. As the precursor lands, a ligand already lets go of much of its hold on the metal, so its binding includes that, and its first barriers aren't those of the whole molecule. Whether a search finds such a form is partly chance, and can make similar precursors' binding differ by over 2 eV. The precursor's carbon has no sink in the model's main runs, so any that stays shuts the face, and limits the growth by assumption. A lack of deposition by the precursor alone, or a window's upper end, is therefore no sign that it's stable. In the other limit, if its carbon can also become graphite with no barrier, which may be too easy, the precursor alone first goes on depositing at 275 °C in rev-vdW-DF2. Only bare C atoms and chains become graphite, so any other fragments can jam the face, and delay that by over 100 K. ", "rev-vdW-DF2": 473.0, "r²SCAN+rVV10": 348.0, "optB88-vdW": 323.0}, {"member": "Rh(EtCp)(chd)", "note": "None up to 923 K in optB88-vdW and RPBE. With shared crowding, none. The cycles already deposit from 498 K in rev-vdW-DF2 (solid C) and 473 K in optB88-vdW (solid C), and only the favouring of that solid keeps this from counting. How much of it would form wasn't calculated. At 350 °C rev-vdW-DF2 favours solid C after Rh(EtCp)(chd), by 0.66 eV an atom. The model keeps such atoms on top, for another dose to remove, so a real film may be less pure, or that solid. The precursor's carbon has no sink in the model's main runs, so any that stays shuts the face, and limits the growth by assumption. A lack of deposition by the precursor alone, or a window's upper end, is therefore no sign that it's stable. In the other limit, if its carbon can also become graphite with no barrier, which may be too easy, the precursor alone first goes on depositing at 275 °C in rev-vdW-DF2. Only bare C atoms and chains become graphite, so any other fragments can jam the face, and delay that by over 100 K.", "rev-vdW-DF2": 573.0, "r²SCAN+rVV10": 523.0}, {"member": "Rh(EtCp)(cod)", "note": "None up to 923 K in rev-vdW-DF2, optB88-vdW and RPBE. The cycles already deposit from 523 K in optB88-vdW (solid C), and only the favouring of that solid keeps this from counting. How much of it would form wasn't calculated. The precursor's carbon has no sink in the model's main runs, so any that stays shuts the face, and limits the growth by assumption. A lack of deposition by the precursor alone, or a window's upper end, is therefore no sign that it's stable. In the other limit, if its carbon can also become graphite with no barrier, which may be too easy, the precursor alone first goes on depositing at 275 °C in rev-vdW-DF2. Only bare C atoms and chains become graphite, so any other fragments can jam the face, and delay that by over 100 K.", "r²SCAN+rVV10": 573.0}, {"member": "Rh(MeCp)(chd)", "note": "None up to 923 K in RPBE. With shared crowding, 823 K. The model keeps such atoms on top, for another dose to remove, so a real film may be less pure, or that solid. The precursor's carbon has no sink in the model's main runs, so any that stays shuts the face, and limits the growth by assumption. A lack of deposition by the precursor alone, or a window's upper end, is therefore no sign that it's stable. In the other limit, if its carbon can also become graphite with no barrier, which may be too easy, the precursor alone first goes on depositing at 275 °C in rev-vdW-DF2. Only bare C atoms and chains become graphite, so any other fragments can jam the face, and delay that by over 100 K. ", "rev-vdW-DF2": 498.0, "r²SCAN+rVV10": 348.0, "optB88-vdW": 373.0}, {"member": "Rh(acac)(CO)2", "note": "None up to 923 K in optB88-vdW and RPBE. With shared crowding, none. The cycles already deposit from 398 K in optB88-vdW (solid C), and only the favouring of that solid keeps this from counting. How much of it would form wasn't calculated. At 275 °C rev-vdW-DF2 favours solid C after Rh(acac)(CO)2, by 0.77 eV an atom. The model keeps such atoms on top, for another dose to remove, so a real film may be less pure, or that solid. The precursor's carbon has no sink in the model's main runs, so any that stays shuts the face, and limits the growth by assumption. A lack of deposition by the precursor alone, or a window's upper end, is therefore no sign that it's stable. In the other limit, if its carbon can also become graphite with no barrier, which may be too easy, the precursor alone first goes on depositing at 125 °C in rev-vdW-DF2. Only bare C atoms and chains become graphite, so any other fragments can jam the face, and delay that by over 100 K. Near or below the simulated amounts of C*, DFT's layers rebuild the face or react, so their saturation is unsure, and a real face may go on reacting.", "rev-vdW-DF2": 398.0, "r²SCAN+rVV10": 423.0}, {"member": "Rh(acac)(cod)", "note": "None up to 923 K in rev-vdW-DF2, optB88-vdW and RPBE. The cycles already deposit from 523 K in optB88-vdW (solid C), and only the favouring of that solid keeps this from counting. How much of it would form wasn't calculated. The precursor's carbon has no sink in the model's main runs, so any that stays shuts the face, and limits the growth by assumption. A lack of deposition by the precursor alone, or a window's upper end, is therefore no sign that it's stable. In the other limit, if its carbon can also become graphite with no barrier, which may be too easy, the precursor alone first goes on depositing at 275 °C in rev-vdW-DF2. Only bare C atoms and chains become graphite, so any other fragments can jam the face, and delay that by over 100 K.", "r²SCAN+rVV10": 573.0}, {"member": "Rh(acac)3", "note": "None up to 923 K in rev-vdW-DF2, optB88-vdW and RPBE. The cycles already deposit from 448 K in optB88-vdW (solid C), and only the favouring of that solid keeps this from counting. How much of it would form wasn't calculated. The precursor's carbon has no sink in the model's main runs, so any that stays shuts the face, and limits the growth by assumption. A lack of deposition by the precursor alone, or a window's upper end, is therefore no sign that it's stable. In the other limit, if its carbon can also become graphite with no barrier, which may be too easy, the precursor alone first goes on depositing at 225 °C in rev-vdW-DF2. Only bare C atoms and chains become graphite, so any other fragments can jam the face, and delay that by over 100 K.", "r²SCAN+rVV10": 498.0}, {"member": "Rh(cod)Cp", "note": "None up to 923 K in rev-vdW-DF2, optB88-vdW and RPBE. The cycles already deposit from 523 K in optB88-vdW (solid C), and only the favouring of that solid keeps this from counting. How much of it would form wasn't calculated. The precursor's carbon has no sink in the model's main runs, so any that stays shuts the face, and limits the growth by assumption. A lack of deposition by the precursor alone, or a window's upper end, is therefore no sign that it's stable. In the other limit, if its carbon can also become graphite with no barrier, which may be too easy, the precursor alone first goes on depositing at 275 °C in rev-vdW-DF2. Only bare C atoms and chains become graphite, so any other fragments can jam the face, and delay that by over 100 K.", "r²SCAN+rVV10": 573.0}, {"member": "Rh(hfac)(CO)2", "note": "None up to 923 K in optB88-vdW and RPBE. With shared crowding, none. The cycles already deposit from 398 K in optB88-vdW (solid C), and only the favouring of that solid keeps this from counting. How much of it would form wasn't calculated. At 300 °C rev-vdW-DF2 favours solid C after Rh(hfac)(CO)2, by 0.61 eV an atom. The model keeps such atoms on top, for another dose to remove, so a real film may be less pure, or that solid. The precursor's carbon has no sink in the model's main runs, so any that stays shuts the face, and limits the growth by assumption. A lack of deposition by the precursor alone, or a window's upper end, is therefore no sign that it's stable. In the other limit, if its carbon can also become graphite with no barrier, which may be too easy, the precursor alone still stops up to 650 °C in rev-vdW-DF2. Other residues, or fragments that don't reach bare C, can still shut the face, so that is no sign of stability either.", "rev-vdW-DF2": 473.0, "r²SCAN+rVV10": 448.0}, {"member": "RhCp(CO)2", "note": "Perhaps lower in RPBE. With shared crowding, 873 K. At 350 °C rev-vdW-DF2 favours solid C after RhCp(CO)2, by 1.06 eV an atom. The model keeps such atoms on top, for another dose to remove, so a real film may be less pure, or that solid. As the precursor lands, a ligand already lets go of much of its hold on the metal, so its binding includes that, and its first barriers aren't those of the whole molecule. Whether a search finds such a form is partly chance, and can make similar precursors' binding differ by over 2 eV. The precursor's carbon has no sink in the model's main runs, so any that stays shuts the face, and limits the growth by assumption. A lack of deposition by the precursor alone, or a window's upper end, is therefore no sign that it's stable. Only bare C atoms and chains become graphite, so any other fragments can jam the face, and delay that by over 100 K. ", "rev-vdW-DF2": 373.0, "r²SCAN+rVV10": 398.0, "optB88-vdW": 348.0, "RPBE": 323.0}, {"member": "[RhCl(CO)2]2", "note": "Perhaps lower in optB88-vdW and RPBE. The precursor's carbon has no sink in the model's main runs, so any that stays shuts the face, and limits the growth by assumption. A lack of deposition by the precursor alone, or a window's upper end, is therefore no sign that it's stable. In the other limit, if its carbon can also become graphite with no barrier, which may be too easy, the precursor alone first goes on depositing at 200 °C in rev-vdW-DF2. Only bare C atoms and chains become graphite, so any other fragments can jam the face, and delay that by over 100 K. RhCl3 (which is assumed to be as volatile as RhI3) leaves as fast as its vapour pressure in the model allows at 475 to 575 °C in rev-vdW-DF2; 550 to 650 °C in r²SCAN+rVV10; 525 to 650 °C in optB88-vdW. That rate is an upper bound, and the pressure can be several powers of ten off, so any etching, onset or end of growth there is unsure.", "rev-vdW-DF2": 348.0, "r²SCAN+rVV10": 348.0, "optB88-vdW": 323.0, "RPBE": 323.0}, {"member": "[RhCl(PF3)2]2", "note": "Perhaps lower in rev-vdW-DF2, r²SCAN+rVV10, optB88-vdW and RPBE.", "rev-vdW-DF2": 323.0, "r²SCAN+rVV10": 323.0, "optB88-vdW": 323.0, "RPBE": 323.0}], "agreement": {"margin": 25.0, "all methods but RPBE": {"on_each_member's_sign": {"agree": 12, "disagree": 0}, "on_each_pair's_order": {"agree": 30, "disagree": 6, "too_close_to_tell": 30}}, "all methods": {"on_each_member's_sign": {"agree": 12, "disagree": 0}, "on_each_pair's_order": {"agree": 27, "disagree": 6, "too_close_to_tell": 33}}, "rev-vdW-DF2 against r²SCAN+rVV10": {"on_each_member's_sign": {"agree": 12, "disagree": 0}, "on_each_pair's_order": {"agree": 34, "disagree": 6, "too_close_to_tell": 26}, "mean_difference": 29.2, "mean_absolute_difference_as_percent_of_the_mean_size": 10.4, "mean_absolute_difference_in_changes_between_members_as_percent_of_their_mean_size": 83.4}, "optB88-vdW against r²SCAN+rVV10": {"on_each_member's_sign": {"agree": 7, "disagree": 0}, "on_each_pair's_order": {"agree": 0, "disagree": 0, "too_close_to_tell": 21}, "mean_difference": -17.9, "mean_absolute_difference_as_percent_of_the_mean_size": 7.0, "mean_absolute_difference_in_changes_between_members_as_percent_of_their_mean_size": 93.3}, "RPBE against r²SCAN+rVV10": {"on_each_member's_sign": {"agree": 4, "disagree": 0}, "on_each_pair's_order": {"agree": 0, "disagree": 0, "too_close_to_tell": 6}, "mean_difference": -56.2, "mean_absolute_difference_as_percent_of_the_mean_size": 14.8, "mean_absolute_difference_in_changes_between_members_as_percent_of_their_mean_size": 100.0}}}, {"quantity": "the lowest temperature at which the precursor by itself goes on depositing its metal, or a carbide, nitride, oxide or phosphide of it, in K", "methods_and_checks": ["Our own mean-field simulations of thermal ALD on one face of the film, every 25 °C from 50 to 650 °C, with rate constants from plane-wave DFT: rev-vdW-DF2's structures and vibrations, and each functional's single points. Doses are 10 Pa of the precursor for 2 s and 100 Pa of each co-reactant for 10 s. optB88-vdW is close kin to rev-vdW-DF2, and RPBE has no dispersion, which can give a molecule a false barrier to landing. The model has only the film's own surface and buries free carbon only where a quantity says so, so it can miss the decomposition that ends a real window. It assumes that by-products never return, so that an uphill cycle can run, that a dose of Si or B limits itself, and that just one layer of a compound film can react in a cycle, and mixes freely. It also assumes that H and a co-reactant's own species don't crowd the precursor's, though in DFT's layers they do. Many windows rest on that, so a note gives rev-vdW-DF2's value with shared crowding where it differs. Each cycle has its own list of steps, whose choice can change a carbon-bearing precursor's growth hundreds of times, and decide whether there is any. A full layer can jam, since a step's products need their whole size in it, which can give a false lack of growth. Growth can be very sensitive to those sizes: making one residue 7% smaller cut one cycle's a hundredfold, and giving fragments that differ only in H their own sizes, in place of one, moved some onsets by over 200 K, in several functionals alike. Growth counts as the film's where it's near its composition, the precursor doesn't go on depositing with its residues, and no one foreign solid stays favoured, with over one atom a nm² of its foreign elements on the face, through all the doses (in unlimited growth, the precursor's) of the last cycle, or of most of the last ones where they swing. One usually is after some dose, so a real film may be impure. Growth doesn't count as self-limited where a longer dose of the precursor, or of a co-reactant with Al or Zn, was found to raise the deposit steeply, to several layers. All four functionals put every checked deposition from a halide, a carbonyl or RuO4 too far uphill, by about half of its enthalpy's mean size, so a lack of growth, or etching, may be false even where they agree. This model missed our pass mark against published processes (70% of each outcome right, and temperatures within 50 K, better than guessing their median and 75% in order). So did an earlier version, whose cases guided its changes. It ran at its own doses, on flat faces, and is fitted to no case, but wasn't built blind to any. Growth counted, self-limited or not, at any temperature that the paper tried, unless one foreign solid stayed favoured. The figures are rev-vdW-DF2's. Its new cases are too few for a pass. Of 6 processes that grew the metal, it grew it in 3, but all of those are just old cases with one more dose. In 6 that grew an oxide or a nitride, it grew no metal, but nothing else either. For 7 precursors, its temperatures of decomposition were a mean 219 K from the published ones (42% of the absolute temperature; +162 K with its sign), or 120 K (23%; +40 K) if their carbon can become graphite, against 85 K for guessing their median. Many of the published ones are only upper bounds, and one is disputed. On the old cases, which are no test of the changes, it grew the metal in 19 of the 24 that did (RPBE in 4, and rev-vdW-DF2 in 2 if every adsorbate crowds every other), and wrongly in 3 of the 11 that didn't. It was off by 78 K (16%; +58 K) in 18 lowest reported temperatures of growth, against 47 K for guessing, and by 267 K (50%; +255 K) in 8 of decomposition, or 126 K (24%; +37 K) with graphite, against 86 K. Temperatures outside 50 to 650 °C count as those ends, and without graphite 9 of the 15 precursors didn't decompose below 650 °C. Most of the processes that grew the metal burn the ligands of Ru, Rh or Ir, and none confirms the model's growth from a chloride, or of a silicide or an aluminide. The model also missed our pass mark on published processes for Co, Cu, Ni, Pt, W and four nitrides, with no silicide or aluminide among them. They were listed beforehand, but the model was then changed after runs on closely related cycles, and a few weren't calculated. In rev-vdW-DF2 it grew the metal in 13 of 15 that did (7 if every adsorbate crowds every other, and 4 in RPBE), though two of those were only a Cu precursor's own decomposition. The count stayed at 13 until more of nitrogen's steps were added, which made it 14, but that came after these results had been seen, so the gain is no test. It grew the metal in just 2 of 12 more that had been set aside as poorer tests. It grew a conducting nitride in 2 of 10 that did, and only from 450 °C. Of 28 that gave an oxide, another nitride or nothing, it wrongly grew the conductor in 11 (4 with that crowding), and nothing in 14. With O₂ or O₃ as the only co-reactant, all 12 processes of Co, Cu, Ni and W really gave oxides, but it gave the metal in 7. It was off by a mean 122 K (23% of the absolute temperature; +89 K with its sign) in 11 lowest reported temperatures of growth, most of all on the nitrides, against 79 K for guessing their median. In 11 temperatures of decomposition, many only bounds and none on Cu or Ni, it was off by 264 K (51%; +264 K), or 135 K (26%; +84 K) with graphite, against 66 K. Those figures count as 650 °C the 2 that didn't grow below that, and the 7 that didn't decompose (1 with graphite)."], "members": [{"member": "Rh(C2H4)2(acac)", "note": "No temperature can be given in rev-vdW-DF2, r²SCAN+rVV10, optB88-vdW and RPBE. The precursor's carbon has no sink in the model's main runs, so any that stays shuts the face, and limits the growth by assumption. A lack of deposition by the precursor alone, or a window's upper end, is therefore no sign that it's stable. Only bare C atoms and chains become graphite, so any other fragments can jam the face, and delay that by over 100 K."}, {"member": "Rh(C2H4)2Cp", "note": "No temperature can be given in rev-vdW-DF2, r²SCAN+rVV10, optB88-vdW and RPBE. As the precursor lands, a ligand already lets go of much of its hold on the metal, so its binding includes that, and its first barriers aren't those of the whole molecule. Whether a search finds such a form is partly chance, and can make similar precursors' binding differ by over 2 eV. The precursor's carbon has no sink in the model's main runs, so any that stays shuts the face, and limits the growth by assumption. A lack of deposition by the precursor alone, or a window's upper end, is therefore no sign that it's stable. In the other limit, if its carbon can also become graphite with no barrier, which may be too easy, the precursor alone first goes on depositing at 225 °C in rev-vdW-DF2. Only bare C atoms and chains become graphite, so any other fragments can jam the face, and delay that by over 100 K."}, {"member": "Rh(CH2CHCH2)(CO)2", "note": "No temperature can be given in rev-vdW-DF2, r²SCAN+rVV10, optB88-vdW and RPBE. The precursor's carbon has no sink in the model's main runs, so any that stays shuts the face, and limits the growth by assumption. A lack of deposition by the precursor alone, or a window's upper end, is therefore no sign that it's stable. Only bare C atoms and chains become graphite, so any other fragments can jam the face, and delay that by over 100 K. Near or below the simulated amounts of C*, DFT's layers rebuild the face or react, so their saturation is unsure, and a real face may go on reacting."}, {"member": "Rh(CH2CHCH2)3", "note": "No temperature can be given in rev-vdW-DF2, r²SCAN+rVV10, optB88-vdW and RPBE. As the precursor lands, a ligand already lets go of much of its hold on the metal, so its binding includes that, and its first barriers aren't those of the whole molecule. Whether a search finds such a form is partly chance, and can make similar precursors' binding differ by over 2 eV. The precursor's carbon has no sink in the model's main runs, so any that stays shuts the face, and limits the growth by assumption. A lack of deposition by the precursor alone, or a window's upper end, is therefore no sign that it's stable. In the other limit, if its carbon can also become graphite with no barrier, which may be too easy, the precursor alone first goes on depositing at 200 °C in rev-vdW-DF2. Only bare C atoms and chains become graphite, so any other fragments can jam the face, and delay that by over 100 K. Near or below the simulated amounts of C*, DFT's layers rebuild the face or react, so their saturation is unsure, and a real face may go on reacting."}, {"member": "Rh(CH2CHCHCH2)Cp", "note": "No temperature can be given in rev-vdW-DF2, r²SCAN+rVV10, optB88-vdW and RPBE. As the precursor lands, a ligand already lets go of much of its hold on the metal, so its binding includes that, and its first barriers aren't those of the whole molecule. Whether a search finds such a form is partly chance, and can make similar precursors' binding differ by over 2 eV. The precursor's carbon has no sink in the model's main runs, so any that stays shuts the face, and limits the growth by assumption. A lack of deposition by the precursor alone, or a window's upper end, is therefore no sign that it's stable. In the other limit, if its carbon can also become graphite with no barrier, which may be too easy, the precursor alone first goes on depositing at 275 °C in rev-vdW-DF2. Only bare C atoms and chains become graphite, so any other fragments can jam the face, and delay that by over 100 K."}, {"member": "Rh(EtCp)(chd)", "note": "No temperature can be given in rev-vdW-DF2, r²SCAN+rVV10, optB88-vdW and RPBE. The precursor's carbon has no sink in the model's main runs, so any that stays shuts the face, and limits the growth by assumption. A lack of deposition by the precursor alone, or a window's upper end, is therefore no sign that it's stable. In the other limit, if its carbon can also become graphite with no barrier, which may be too easy, the precursor alone first goes on depositing at 275 °C in rev-vdW-DF2. Only bare C atoms and chains become graphite, so any other fragments can jam the face, and delay that by over 100 K."}, {"member": "Rh(EtCp)(cod)", "note": "No temperature can be given in rev-vdW-DF2, r²SCAN+rVV10, optB88-vdW and RPBE. The precursor's carbon has no sink in the model's main runs, so any that stays shuts the face, and limits the growth by assumption. A lack of deposition by the precursor alone, or a window's upper end, is therefore no sign that it's stable. In the other limit, if its carbon can also become graphite with no barrier, which may be too easy, the precursor alone first goes on depositing at 275 °C in rev-vdW-DF2. Only bare C atoms and chains become graphite, so any other fragments can jam the face, and delay that by over 100 K."}, {"member": "Rh(MeCp)(chd)", "note": "No temperature can be given in rev-vdW-DF2, r²SCAN+rVV10, optB88-vdW and RPBE. The precursor's carbon has no sink in the model's main runs, so any that stays shuts the face, and limits the growth by assumption. A lack of deposition by the precursor alone, or a window's upper end, is therefore no sign that it's stable. In the other limit, if its carbon can also become graphite with no barrier, which may be too easy, the precursor alone first goes on depositing at 275 °C in rev-vdW-DF2. Only bare C atoms and chains become graphite, so any other fragments can jam the face, and delay that by over 100 K."}, {"member": "Rh(acac)(CO)2", "note": "No temperature can be given in rev-vdW-DF2, r²SCAN+rVV10, optB88-vdW and RPBE. The precursor's carbon has no sink in the model's main runs, so any that stays shuts the face, and limits the growth by assumption. A lack of deposition by the precursor alone, or a window's upper end, is therefore no sign that it's stable. In the other limit, if its carbon can also become graphite with no barrier, which may be too easy, the precursor alone first goes on depositing at 125 °C in rev-vdW-DF2. Only bare C atoms and chains become graphite, so any other fragments can jam the face, and delay that by over 100 K. Near or below the simulated amounts of C*, DFT's layers rebuild the face or react, so their saturation is unsure, and a real face may go on reacting."}, {"member": "Rh(acac)(cod)", "note": "No temperature can be given in rev-vdW-DF2, r²SCAN+rVV10, optB88-vdW and RPBE. The precursor's carbon has no sink in the model's main runs, so any that stays shuts the face, and limits the growth by assumption. A lack of deposition by the precursor alone, or a window's upper end, is therefore no sign that it's stable. In the other limit, if its carbon can also become graphite with no barrier, which may be too easy, the precursor alone first goes on depositing at 275 °C in rev-vdW-DF2. Only bare C atoms and chains become graphite, so any other fragments can jam the face, and delay that by over 100 K."}, {"member": "Rh(acac)3", "note": "No temperature can be given in rev-vdW-DF2, r²SCAN+rVV10, optB88-vdW and RPBE. The precursor's carbon has no sink in the model's main runs, so any that stays shuts the face, and limits the growth by assumption. A lack of deposition by the precursor alone, or a window's upper end, is therefore no sign that it's stable. In the other limit, if its carbon can also become graphite with no barrier, which may be too easy, the precursor alone first goes on depositing at 225 °C in rev-vdW-DF2. Only bare C atoms and chains become graphite, so any other fragments can jam the face, and delay that by over 100 K."}, {"member": "Rh(cod)Cp", "note": "No temperature can be given in rev-vdW-DF2, r²SCAN+rVV10, optB88-vdW and RPBE. The precursor's carbon has no sink in the model's main runs, so any that stays shuts the face, and limits the growth by assumption. A lack of deposition by the precursor alone, or a window's upper end, is therefore no sign that it's stable. In the other limit, if its carbon can also become graphite with no barrier, which may be too easy, the precursor alone first goes on depositing at 275 °C in rev-vdW-DF2. Only bare C atoms and chains become graphite, so any other fragments can jam the face, and delay that by over 100 K."}, {"member": "Rh(hfac)(CO)2", "note": "No temperature can be given in rev-vdW-DF2, r²SCAN+rVV10, optB88-vdW and RPBE. The precursor's carbon has no sink in the model's main runs, so any that stays shuts the face, and limits the growth by assumption. A lack of deposition by the precursor alone, or a window's upper end, is therefore no sign that it's stable. In the other limit, if its carbon can also become graphite with no barrier, which may be too easy, the precursor alone still stops up to 650 °C in rev-vdW-DF2. Other residues, or fragments that don't reach bare C, can still shut the face, so that is no sign of stability either."}, {"member": "RhCp(CO)2", "note": "No temperature can be given in rev-vdW-DF2, r²SCAN+rVV10, optB88-vdW and RPBE. As the precursor lands, a ligand already lets go of much of its hold on the metal, so its binding includes that, and its first barriers aren't those of the whole molecule. Whether a search finds such a form is partly chance, and can make similar precursors' binding differ by over 2 eV. The precursor's carbon has no sink in the model's main runs, so any that stays shuts the face, and limits the growth by assumption. A lack of deposition by the precursor alone, or a window's upper end, is therefore no sign that it's stable. Only bare C atoms and chains become graphite, so any other fragments can jam the face, and delay that by over 100 K."}, {"member": "[RhCl(CO)2]2", "note": "The precursor's carbon has no sink in the model's main runs, so any that stays shuts the face, and limits the growth by assumption. A lack of deposition by the precursor alone, or a window's upper end, is therefore no sign that it's stable. In the other limit, if its carbon can also become graphite with no barrier, which may be too easy, the precursor alone first goes on depositing at 200 °C in rev-vdW-DF2. Only bare C atoms and chains become graphite, so any other fragments can jam the face, and delay that by over 100 K. RhCl3 (which is assumed to be as volatile as RhI3) leaves as fast as its vapour pressure in the model allows at 475 to 575 °C in rev-vdW-DF2; 550 to 650 °C in r²SCAN+rVV10; 525 to 650 °C in optB88-vdW. That rate is an upper bound, and the pressure can be several powers of ten off, so any etching, onset or end of growth there is unsure.", "rev-vdW-DF2": 473.0, "r²SCAN+rVV10": 548.0, "optB88-vdW": 473.0, "RPBE": 448.0}, {"member": "[RhCl(PF3)2]2", "rev-vdW-DF2": 623.0, "r²SCAN+rVV10": 698.0, "optB88-vdW": 648.0, "RPBE": 598.0}], "agreement": {"margin": 25.0, "all methods but RPBE": {"on_each_member's_sign": {"agree": 2, "disagree": 0}, "on_each_pair's_order": {"agree": 1, "disagree": 0}}, "all methods": {"on_each_member's_sign": {"agree": 2, "disagree": 0}, "on_each_pair's_order": {"agree": 1, "disagree": 0}}, "r²SCAN+rVV10 against rev-vdW-DF2": {"on_each_member's_sign": {"agree": 2, "disagree": 0}, "on_each_pair's_order": {"agree": 1, "disagree": 0}, "mean_difference": 75.0, "mean_absolute_difference_as_percent_of_the_mean_size": 13.7, "mean_absolute_difference_in_changes_between_members_as_percent_of_their_mean_size": 0.0}, "optB88-vdW against rev-vdW-DF2": {"on_each_member's_sign": {"agree": 2, "disagree": 0}, "on_each_pair's_order": {"agree": 1, "disagree": 0}, "mean_difference": 12.5, "mean_absolute_difference_as_percent_of_the_mean_size": 2.3, "mean_absolute_difference_in_changes_between_members_as_percent_of_their_mean_size": 16.7}, "RPBE against rev-vdW-DF2": {"on_each_member's_sign": {"agree": 2, "disagree": 0}, "on_each_pair's_order": {"agree": 1, "disagree": 0}, "mean_difference": -25.0, "mean_absolute_difference_as_percent_of_the_mean_size": 4.6, "mean_absolute_difference_in_changes_between_members_as_percent_of_their_mean_size": 0.0}}}, {"quantity": "the lowest temperature at which one dose of the precursor by itself leaves a C atom a nm² in broken ligands, in K", "methods_and_checks": ["Our own mean-field simulations of thermal ALD on one face of the film, every 25 °C from 50 to 650 °C, with rate constants from plane-wave DFT: rev-vdW-DF2's structures and vibrations, and each functional's single points. Doses are 10 Pa of the precursor for 2 s and 100 Pa of each co-reactant for 10 s. optB88-vdW is close kin to rev-vdW-DF2, and RPBE has no dispersion, which can give a molecule a false barrier to landing. The model has only the film's own surface and buries free carbon only where a quantity says so, so it can miss the decomposition that ends a real window. It assumes that by-products never return, so that an uphill cycle can run, that a dose of Si or B limits itself, and that just one layer of a compound film can react in a cycle, and mixes freely. It also assumes that H and a co-reactant's own species don't crowd the precursor's, though in DFT's layers they do. Many windows rest on that, so a note gives rev-vdW-DF2's value with shared crowding where it differs. Each cycle has its own list of steps, whose choice can change a carbon-bearing precursor's growth hundreds of times, and decide whether there is any. A full layer can jam, since a step's products need their whole size in it, which can give a false lack of growth. Growth can be very sensitive to those sizes: making one residue 7% smaller cut one cycle's a hundredfold, and giving fragments that differ only in H their own sizes, in place of one, moved some onsets by over 200 K, in several functionals alike. Growth counts as the film's where it's near its composition, the precursor doesn't go on depositing with its residues, and no one foreign solid stays favoured, with over one atom a nm² of its foreign elements on the face, through all the doses (in unlimited growth, the precursor's) of the last cycle, or of most of the last ones where they swing. One usually is after some dose, so a real film may be impure. Growth doesn't count as self-limited where a longer dose of the precursor, or of a co-reactant with Al or Zn, was found to raise the deposit steeply, to several layers. All four functionals put every checked deposition from a halide, a carbonyl or RuO4 too far uphill, by about half of its enthalpy's mean size, so a lack of growth, or etching, may be false even where they agree. This model missed our pass mark against published processes (70% of each outcome right, and temperatures within 50 K, better than guessing their median and 75% in order). So did an earlier version, whose cases guided its changes. It ran at its own doses, on flat faces, and is fitted to no case, but wasn't built blind to any. Growth counted, self-limited or not, at any temperature that the paper tried, unless one foreign solid stayed favoured. The figures are rev-vdW-DF2's. Its new cases are too few for a pass. Of 6 processes that grew the metal, it grew it in 3, but all of those are just old cases with one more dose. In 6 that grew an oxide or a nitride, it grew no metal, but nothing else either. For 7 precursors, its temperatures of decomposition were a mean 219 K from the published ones (42% of the absolute temperature; +162 K with its sign), or 120 K (23%; +40 K) if their carbon can become graphite, against 85 K for guessing their median. Many of the published ones are only upper bounds, and one is disputed. On the old cases, which are no test of the changes, it grew the metal in 19 of the 24 that did (RPBE in 4, and rev-vdW-DF2 in 2 if every adsorbate crowds every other), and wrongly in 3 of the 11 that didn't. It was off by 78 K (16%; +58 K) in 18 lowest reported temperatures of growth, against 47 K for guessing, and by 267 K (50%; +255 K) in 8 of decomposition, or 126 K (24%; +37 K) with graphite, against 86 K. Temperatures outside 50 to 650 °C count as those ends, and without graphite 9 of the 15 precursors didn't decompose below 650 °C. Most of the processes that grew the metal burn the ligands of Ru, Rh or Ir, and none confirms the model's growth from a chloride, or of a silicide or an aluminide. The model also missed our pass mark on published processes for Co, Cu, Ni, Pt, W and four nitrides, with no silicide or aluminide among them. They were listed beforehand, but the model was then changed after runs on closely related cycles, and a few weren't calculated. In rev-vdW-DF2 it grew the metal in 13 of 15 that did (7 if every adsorbate crowds every other, and 4 in RPBE), though two of those were only a Cu precursor's own decomposition. The count stayed at 13 until more of nitrogen's steps were added, which made it 14, but that came after these results had been seen, so the gain is no test. It grew the metal in just 2 of 12 more that had been set aside as poorer tests. It grew a conducting nitride in 2 of 10 that did, and only from 450 °C. Of 28 that gave an oxide, another nitride or nothing, it wrongly grew the conductor in 11 (4 with that crowding), and nothing in 14. With O₂ or O₃ as the only co-reactant, all 12 processes of Co, Cu, Ni and W really gave oxides, but it gave the metal in 7. It was off by a mean 122 K (23% of the absolute temperature; +89 K with its sign) in 11 lowest reported temperatures of growth, most of all on the nitrides, against 79 K for guessing their median. In 11 temperatures of decomposition, many only bounds and none on Cu or Ni, it was off by 264 K (51%; +264 K), or 135 K (26%; +84 K) with graphite, against 66 K. Those figures count as 650 °C the 2 that didn't grow below that, and the 7 that didn't decompose (1 with graphite)."], "members": [{"member": "Rh(C2H4)2(acac)", "note": "None up to 923 K in RPBE. Perhaps lower in rev-vdW-DF2, r²SCAN+rVV10 and optB88-vdW. The precursor's carbon has no sink in the model's main runs, so any that stays shuts the face, and limits the growth by assumption. A lack of deposition by the precursor alone, or a window's upper end, is therefore no sign that it's stable. Only bare C atoms and chains become graphite, so any other fragments can jam the face, and delay that by over 100 K.", "rev-vdW-DF2": 323.0, "r²SCAN+rVV10": 323.0, "optB88-vdW": 323.0}, {"member": "Rh(C2H4)2Cp", "note": "Perhaps lower in rev-vdW-DF2, r²SCAN+rVV10 and optB88-vdW. As the precursor lands, a ligand already lets go of much of its hold on the metal, so its binding includes that, and its first barriers aren't those of the whole molecule. Whether a search finds such a form is partly chance, and can make similar precursors' binding differ by over 2 eV. The precursor's carbon has no sink in the model's main runs, so any that stays shuts the face, and limits the growth by assumption. A lack of deposition by the precursor alone, or a window's upper end, is therefore no sign that it's stable. In the other limit, if its carbon can also become graphite with no barrier, which may be too easy, the precursor alone first goes on depositing at 225 °C in rev-vdW-DF2. Only bare C atoms and chains become graphite, so any other fragments can jam the face, and delay that by over 100 K.", "rev-vdW-DF2": 323.0, "r²SCAN+rVV10": 323.0, "optB88-vdW": 323.0, "RPBE": 373.0}, {"member": "Rh(CH2CHCH2)(CO)2", "note": "Perhaps lower in rev-vdW-DF2, r²SCAN+rVV10, optB88-vdW and RPBE. The precursor's carbon has no sink in the model's main runs, so any that stays shuts the face, and limits the growth by assumption. A lack of deposition by the precursor alone, or a window's upper end, is therefore no sign that it's stable. Only bare C atoms and chains become graphite, so any other fragments can jam the face, and delay that by over 100 K. Near or below the simulated amounts of C*, DFT's layers rebuild the face or react, so their saturation is unsure, and a real face may go on reacting.", "rev-vdW-DF2": 323.0, "r²SCAN+rVV10": 323.0, "optB88-vdW": 323.0, "RPBE": 323.0}, {"member": "Rh(CH2CHCH2)3", "note": "Perhaps lower in rev-vdW-DF2, r²SCAN+rVV10, optB88-vdW and RPBE. As the precursor lands, a ligand already lets go of much of its hold on the metal, so its binding includes that, and its first barriers aren't those of the whole molecule. Whether a search finds such a form is partly chance, and can make similar precursors' binding differ by over 2 eV. The precursor's carbon has no sink in the model's main runs, so any that stays shuts the face, and limits the growth by assumption. A lack of deposition by the precursor alone, or a window's upper end, is therefore no sign that it's stable. In the other limit, if its carbon can also become graphite with no barrier, which may be too easy, the precursor alone first goes on depositing at 200 °C in rev-vdW-DF2. Only bare C atoms and chains become graphite, so any other fragments can jam the face, and delay that by over 100 K. Near or below the simulated amounts of C*, DFT's layers rebuild the face or react, so their saturation is unsure, and a real face may go on reacting.", "rev-vdW-DF2": 323.0, "r²SCAN+rVV10": 323.0, "optB88-vdW": 323.0, "RPBE": 323.0}, {"member": "Rh(CH2CHCHCH2)Cp", "note": "Perhaps lower in rev-vdW-DF2, r²SCAN+rVV10, optB88-vdW and RPBE. As the precursor lands, a ligand already lets go of much of its hold on the metal, so its binding includes that, and its first barriers aren't those of the whole molecule. Whether a search finds such a form is partly chance, and can make similar precursors' binding differ by over 2 eV. The precursor's carbon has no sink in the model's main runs, so any that stays shuts the face, and limits the growth by assumption. A lack of deposition by the precursor alone, or a window's upper end, is therefore no sign that it's stable. In the other limit, if its carbon can also become graphite with no barrier, which may be too easy, the precursor alone first goes on depositing at 275 °C in rev-vdW-DF2. Only bare C atoms and chains become graphite, so any other fragments can jam the face, and delay that by over 100 K.", "rev-vdW-DF2": 323.0, "r²SCAN+rVV10": 323.0, "optB88-vdW": 323.0, "RPBE": 323.0}, {"member": "Rh(EtCp)(chd)", "note": "None up to 923 K in RPBE. Perhaps lower in rev-vdW-DF2, r²SCAN+rVV10 and optB88-vdW. The precursor's carbon has no sink in the model's main runs, so any that stays shuts the face, and limits the growth by assumption. A lack of deposition by the precursor alone, or a window's upper end, is therefore no sign that it's stable. In the other limit, if its carbon can also become graphite with no barrier, which may be too easy, the precursor alone first goes on depositing at 275 °C in rev-vdW-DF2. Only bare C atoms and chains become graphite, so any other fragments can jam the face, and delay that by over 100 K.", "rev-vdW-DF2": 323.0, "r²SCAN+rVV10": 323.0, "optB88-vdW": 323.0}, {"member": "Rh(EtCp)(cod)", "note": "Perhaps lower in rev-vdW-DF2, r²SCAN+rVV10 and optB88-vdW. The precursor's carbon has no sink in the model's main runs, so any that stays shuts the face, and limits the growth by assumption. A lack of deposition by the precursor alone, or a window's upper end, is therefore no sign that it's stable. In the other limit, if its carbon can also become graphite with no barrier, which may be too easy, the precursor alone first goes on depositing at 275 °C in rev-vdW-DF2. Only bare C atoms and chains become graphite, so any other fragments can jam the face, and delay that by over 100 K.", "rev-vdW-DF2": 323.0, "r²SCAN+rVV10": 323.0, "optB88-vdW": 323.0, "RPBE": 873.0}, {"member": "Rh(MeCp)(chd)", "note": "None up to 923 K in RPBE. Perhaps lower in rev-vdW-DF2, r²SCAN+rVV10 and optB88-vdW. The precursor's carbon has no sink in the model's main runs, so any that stays shuts the face, and limits the growth by assumption. A lack of deposition by the precursor alone, or a window's upper end, is therefore no sign that it's stable. In the other limit, if its carbon can also become graphite with no barrier, which may be too easy, the precursor alone first goes on depositing at 275 °C in rev-vdW-DF2. Only bare C atoms and chains become graphite, so any other fragments can jam the face, and delay that by over 100 K.", "rev-vdW-DF2": 323.0, "r²SCAN+rVV10": 323.0, "optB88-vdW": 323.0}, {"member": "Rh(acac)(CO)2", "note": "Perhaps lower in rev-vdW-DF2, r²SCAN+rVV10, optB88-vdW and RPBE. The precursor's carbon has no sink in the model's main runs, so any that stays shuts the face, and limits the growth by assumption. A lack of deposition by the precursor alone, or a window's upper end, is therefore no sign that it's stable. In the other limit, if its carbon can also become graphite with no barrier, which may be too easy, the precursor alone first goes on depositing at 125 °C in rev-vdW-DF2. Only bare C atoms and chains become graphite, so any other fragments can jam the face, and delay that by over 100 K. Near or below the simulated amounts of C*, DFT's layers rebuild the face or react, so their saturation is unsure, and a real face may go on reacting.", "rev-vdW-DF2": 323.0, "r²SCAN+rVV10": 323.0, "optB88-vdW": 323.0, "RPBE": 323.0}, {"member": "Rh(acac)(cod)", "note": "None up to 923 K in RPBE. Perhaps lower in rev-vdW-DF2, r²SCAN+rVV10 and optB88-vdW. The precursor's carbon has no sink in the model's main runs, so any that stays shuts the face, and limits the growth by assumption. A lack of deposition by the precursor alone, or a window's upper end, is therefore no sign that it's stable. In the other limit, if its carbon can also become graphite with no barrier, which may be too easy, the precursor alone first goes on depositing at 275 °C in rev-vdW-DF2. Only bare C atoms and chains become graphite, so any other fragments can jam the face, and delay that by over 100 K.", "rev-vdW-DF2": 323.0, "r²SCAN+rVV10": 323.0, "optB88-vdW": 323.0}, {"member": "Rh(acac)3", "note": "None up to 923 K in RPBE. Perhaps lower in rev-vdW-DF2, r²SCAN+rVV10 and optB88-vdW. The precursor's carbon has no sink in the model's main runs, so any that stays shuts the face, and limits the growth by assumption. A lack of deposition by the precursor alone, or a window's upper end, is therefore no sign that it's stable. In the other limit, if its carbon can also become graphite with no barrier, which may be too easy, the precursor alone first goes on depositing at 225 °C in rev-vdW-DF2. Only bare C atoms and chains become graphite, so any other fragments can jam the face, and delay that by over 100 K.", "rev-vdW-DF2": 323.0, "r²SCAN+rVV10": 323.0, "optB88-vdW": 323.0}, {"member": "Rh(cod)Cp", "note": "None up to 923 K in RPBE. Perhaps lower in rev-vdW-DF2, r²SCAN+rVV10 and optB88-vdW. The precursor's carbon has no sink in the model's main runs, so any that stays shuts the face, and limits the growth by assumption. A lack of deposition by the precursor alone, or a window's upper end, is therefore no sign that it's stable. In the other limit, if its carbon can also become graphite with no barrier, which may be too easy, the precursor alone first goes on depositing at 275 °C in rev-vdW-DF2. Only bare C atoms and chains become graphite, so any other fragments can jam the face, and delay that by over 100 K.", "rev-vdW-DF2": 323.0, "r²SCAN+rVV10": 323.0, "optB88-vdW": 323.0}, {"member": "Rh(hfac)(CO)2", "note": "Perhaps lower in rev-vdW-DF2, r²SCAN+rVV10, optB88-vdW and RPBE. The precursor's carbon has no sink in the model's main runs, so any that stays shuts the face, and limits the growth by assumption. A lack of deposition by the precursor alone, or a window's upper end, is therefore no sign that it's stable. In the other limit, if its carbon can also become graphite with no barrier, which may be too easy, the precursor alone still stops up to 650 °C in rev-vdW-DF2. Other residues, or fragments that don't reach bare C, can still shut the face, so that is no sign of stability either.", "rev-vdW-DF2": 323.0, "r²SCAN+rVV10": 323.0, "optB88-vdW": 323.0, "RPBE": 323.0}, {"member": "RhCp(CO)2", "note": "Perhaps lower in rev-vdW-DF2 and RPBE. As the precursor lands, a ligand already lets go of much of its hold on the metal, so its binding includes that, and its first barriers aren't those of the whole molecule. Whether a search finds such a form is partly chance, and can make similar precursors' binding differ by over 2 eV. The precursor's carbon has no sink in the model's main runs, so any that stays shuts the face, and limits the growth by assumption. A lack of deposition by the precursor alone, or a window's upper end, is therefore no sign that it's stable. Only bare C atoms and chains become graphite, so any other fragments can jam the face, and delay that by over 100 K.", "rev-vdW-DF2": 323.0, "r²SCAN+rVV10": 348.0, "optB88-vdW": 348.0, "RPBE": 323.0}, {"member": "[RhCl(CO)2]2", "note": "None up to 923 K in rev-vdW-DF2, r²SCAN+rVV10, optB88-vdW and RPBE. The precursor's carbon has no sink in the model's main runs, so any that stays shuts the face, and limits the growth by assumption. A lack of deposition by the precursor alone, or a window's upper end, is therefore no sign that it's stable. In the other limit, if its carbon can also become graphite with no barrier, which may be too easy, the precursor alone first goes on depositing at 200 °C in rev-vdW-DF2. Only bare C atoms and chains become graphite, so any other fragments can jam the face, and delay that by over 100 K. RhCl3 (which is assumed to be as volatile as RhI3) leaves as fast as its vapour pressure in the model allows at 475 to 575 °C in rev-vdW-DF2; 550 to 650 °C in r²SCAN+rVV10; 525 to 650 °C in optB88-vdW. That rate is an upper bound, and the pressure can be several powers of ten off, so any etching, onset or end of growth there is unsure."}], "agreement": {"margin": 25.0, "all methods but RPBE": {"on_each_member's_sign": {"agree": 14, "disagree": 0}, "on_each_pair's_order": {"agree": 0, "disagree": 0, "too_close_to_tell": 91}}, "all methods": {"on_each_member's_sign": {"agree": 14, "disagree": 0}, "on_each_pair's_order": {"agree": 0, "disagree": 0, "too_close_to_tell": 91}}, "r²SCAN+rVV10 against rev-vdW-DF2": {"on_each_member's_sign": {"agree": 14, "disagree": 0}, "on_each_pair's_order": {"agree": 0, "disagree": 0, "too_close_to_tell": 91}, "mean_difference": 1.79, "mean_absolute_difference_as_percent_of_the_mean_size": 0.6, "mean_absolute_difference_in_changes_between_members_as_percent_of_their_mean_size": null}, "optB88-vdW against rev-vdW-DF2": {"on_each_member's_sign": {"agree": 14, "disagree": 0}, "on_each_pair's_order": {"agree": 0, "disagree": 0, "too_close_to_tell": 91}, "mean_difference": 1.79, "mean_absolute_difference_as_percent_of_the_mean_size": 0.6, "mean_absolute_difference_in_changes_between_members_as_percent_of_their_mean_size": null}, "RPBE against rev-vdW-DF2": {"on_each_member's_sign": {"agree": 8, "disagree": 0}, "on_each_pair's_order": {"agree": 0, "disagree": 0, "too_close_to_tell": 28}, "mean_difference": 75.0, "mean_absolute_difference_as_percent_of_the_mean_size": 23.2, "mean_absolute_difference_in_changes_between_members_as_percent_of_their_mean_size": null}}}, {"quantity": "the lowest temperature at which the precursor by itself goes on depositing if its carbon can also become graphite with no barrier, in K", "methods_and_checks": ["Our own mean-field simulations of thermal ALD on one face of the film, every 25 °C from 50 to 650 °C, with rate constants from plane-wave DFT: rev-vdW-DF2's structures and vibrations, and each functional's single points. Doses are 10 Pa of the precursor for 2 s and 100 Pa of each co-reactant for 10 s. optB88-vdW is close kin to rev-vdW-DF2, and RPBE has no dispersion, which can give a molecule a false barrier to landing. The model has only the film's own surface and buries free carbon only where a quantity says so, so it can miss the decomposition that ends a real window. It assumes that by-products never return, so that an uphill cycle can run, that a dose of Si or B limits itself, and that just one layer of a compound film can react in a cycle, and mixes freely. It also assumes that H and a co-reactant's own species don't crowd the precursor's, though in DFT's layers they do. Many windows rest on that, so a note gives rev-vdW-DF2's value with shared crowding where it differs. Each cycle has its own list of steps, whose choice can change a carbon-bearing precursor's growth hundreds of times, and decide whether there is any. A full layer can jam, since a step's products need their whole size in it, which can give a false lack of growth. Growth can be very sensitive to those sizes: making one residue 7% smaller cut one cycle's a hundredfold, and giving fragments that differ only in H their own sizes, in place of one, moved some onsets by over 200 K, in several functionals alike. Growth counts as the film's where it's near its composition, the precursor doesn't go on depositing with its residues, and no one foreign solid stays favoured, with over one atom a nm² of its foreign elements on the face, through all the doses (in unlimited growth, the precursor's) of the last cycle, or of most of the last ones where they swing. One usually is after some dose, so a real film may be impure. Growth doesn't count as self-limited where a longer dose of the precursor, or of a co-reactant with Al or Zn, was found to raise the deposit steeply, to several layers. All four functionals put every checked deposition from a halide, a carbonyl or RuO4 too far uphill, by about half of its enthalpy's mean size, so a lack of growth, or etching, may be false even where they agree. This model missed our pass mark against published processes (70% of each outcome right, and temperatures within 50 K, better than guessing their median and 75% in order). So did an earlier version, whose cases guided its changes. It ran at its own doses, on flat faces, and is fitted to no case, but wasn't built blind to any. Growth counted, self-limited or not, at any temperature that the paper tried, unless one foreign solid stayed favoured. The figures are rev-vdW-DF2's. Its new cases are too few for a pass. Of 6 processes that grew the metal, it grew it in 3, but all of those are just old cases with one more dose. In 6 that grew an oxide or a nitride, it grew no metal, but nothing else either. For 7 precursors, its temperatures of decomposition were a mean 219 K from the published ones (42% of the absolute temperature; +162 K with its sign), or 120 K (23%; +40 K) if their carbon can become graphite, against 85 K for guessing their median. Many of the published ones are only upper bounds, and one is disputed. On the old cases, which are no test of the changes, it grew the metal in 19 of the 24 that did (RPBE in 4, and rev-vdW-DF2 in 2 if every adsorbate crowds every other), and wrongly in 3 of the 11 that didn't. It was off by 78 K (16%; +58 K) in 18 lowest reported temperatures of growth, against 47 K for guessing, and by 267 K (50%; +255 K) in 8 of decomposition, or 126 K (24%; +37 K) with graphite, against 86 K. Temperatures outside 50 to 650 °C count as those ends, and without graphite 9 of the 15 precursors didn't decompose below 650 °C. Most of the processes that grew the metal burn the ligands of Ru, Rh or Ir, and none confirms the model's growth from a chloride, or of a silicide or an aluminide. The model also missed our pass mark on published processes for Co, Cu, Ni, Pt, W and four nitrides, with no silicide or aluminide among them. They were listed beforehand, but the model was then changed after runs on closely related cycles, and a few weren't calculated. In rev-vdW-DF2 it grew the metal in 13 of 15 that did (7 if every adsorbate crowds every other, and 4 in RPBE), though two of those were only a Cu precursor's own decomposition. The count stayed at 13 until more of nitrogen's steps were added, which made it 14, but that came after these results had been seen, so the gain is no test. It grew the metal in just 2 of 12 more that had been set aside as poorer tests. It grew a conducting nitride in 2 of 10 that did, and only from 450 °C. Of 28 that gave an oxide, another nitride or nothing, it wrongly grew the conductor in 11 (4 with that crowding), and nothing in 14. With O₂ or O₃ as the only co-reactant, all 12 processes of Co, Cu, Ni and W really gave oxides, but it gave the metal in 7. It was off by a mean 122 K (23% of the absolute temperature; +89 K with its sign) in 11 lowest reported temperatures of growth, most of all on the nitrides, against 79 K for guessing their median. In 11 temperatures of decomposition, many only bounds and none on Cu or Ni, it was off by 264 K (51%; +264 K), or 135 K (26%; +84 K) with graphite, against 66 K. Those figures count as 650 °C the 2 that didn't grow below that, and the 7 that didn't decompose (1 with graphite)."], "members": [{"member": "Rh(C2H4)2(acac)", "note": "No temperature can be given in RPBE. The precursor's carbon has no sink in the model's main runs, so any that stays shuts the face, and limits the growth by assumption. A lack of deposition by the precursor alone, or a window's upper end, is therefore no sign that it's stable. Only bare C atoms and chains become graphite, so any other fragments can jam the face, and delay that by over 100 K.", "rev-vdW-DF2": 448.0, "r²SCAN+rVV10": 473.0, "optB88-vdW": 423.0}, {"member": "Rh(C2H4)2Cp", "note": "With shared crowding, 473 K. As the precursor lands, a ligand already lets go of much of its hold on the metal, so its binding includes that, and its first barriers aren't those of the whole molecule. Whether a search finds such a form is partly chance, and can make similar precursors' binding differ by over 2 eV. The precursor's carbon has no sink in the model's main runs, so any that stays shuts the face, and limits the growth by assumption. A lack of deposition by the precursor alone, or a window's upper end, is therefore no sign that it's stable. In the other limit, if its carbon can also become graphite with no barrier, which may be too easy, the precursor alone first goes on depositing at 225 °C in rev-vdW-DF2. Only bare C atoms and chains become graphite, so any other fragments can jam the face, and delay that by over 100 K.", "rev-vdW-DF2": 498.0, "r²SCAN+rVV10": 523.0, "optB88-vdW": 448.0, "RPBE": 473.0}, {"member": "Rh(CH2CHCH2)(CO)2", "note": "With shared crowding, 498 K. The precursor's carbon has no sink in the model's main runs, so any that stays shuts the face, and limits the growth by assumption. A lack of deposition by the precursor alone, or a window's upper end, is therefore no sign that it's stable. Only bare C atoms and chains become graphite, so any other fragments can jam the face, and delay that by over 100 K. Near or below the simulated amounts of C*, DFT's layers rebuild the face or react, so their saturation is unsure, and a real face may go on reacting.", "rev-vdW-DF2": 448.0, "r²SCAN+rVV10": 448.0, "optB88-vdW": 448.0, "RPBE": 473.0}, {"member": "Rh(CH2CHCH2)3", "note": "With shared crowding, 498 K. As the precursor lands, a ligand already lets go of much of its hold on the metal, so its binding includes that, and its first barriers aren't those of the whole molecule. Whether a search finds such a form is partly chance, and can make similar precursors' binding differ by over 2 eV. The precursor's carbon has no sink in the model's main runs, so any that stays shuts the face, and limits the growth by assumption. A lack of deposition by the precursor alone, or a window's upper end, is therefore no sign that it's stable. In the other limit, if its carbon can also become graphite with no barrier, which may be too easy, the precursor alone first goes on depositing at 200 °C in rev-vdW-DF2. Only bare C atoms and chains become graphite, so any other fragments can jam the face, and delay that by over 100 K. Near or below the simulated amounts of C*, DFT's layers rebuild the face or react, so their saturation is unsure, and a real face may go on reacting.", "rev-vdW-DF2": 473.0, "r²SCAN+rVV10": 473.0, "optB88-vdW": 473.0, "RPBE": 473.0}, {"member": "Rh(CH2CHCHCH2)Cp", "note": "As the precursor lands, a ligand already lets go of much of its hold on the metal, so its binding includes that, and its first barriers aren't those of the whole molecule. Whether a search finds such a form is partly chance, and can make similar precursors' binding differ by over 2 eV. The precursor's carbon has no sink in the model's main runs, so any that stays shuts the face, and limits the growth by assumption. A lack of deposition by the precursor alone, or a window's upper end, is therefore no sign that it's stable. In the other limit, if its carbon can also become graphite with no barrier, which may be too easy, the precursor alone first goes on depositing at 275 °C in rev-vdW-DF2. Only bare C atoms and chains become graphite, so any other fragments can jam the face, and delay that by over 100 K.", "rev-vdW-DF2": 548.0, "r²SCAN+rVV10": 623.0, "optB88-vdW": 473.0, "RPBE": 473.0}, {"member": "Rh(EtCp)(chd)", "note": "No temperature can be given in RPBE. With shared crowding, 573 K. The precursor's carbon has no sink in the model's main runs, so any that stays shuts the face, and limits the growth by assumption. A lack of deposition by the precursor alone, or a window's upper end, is therefore no sign that it's stable. In the other limit, if its carbon can also become graphite with no barrier, which may be too easy, the precursor alone first goes on depositing at 275 °C in rev-vdW-DF2. Only bare C atoms and chains become graphite, so any other fragments can jam the face, and delay that by over 100 K.", "rev-vdW-DF2": 548.0, "r²SCAN+rVV10": 598.0, "optB88-vdW": 548.0}, {"member": "Rh(EtCp)(cod)", "note": "No temperature can be given in RPBE. With shared crowding, 573 K. The precursor's carbon has no sink in the model's main runs, so any that stays shuts the face, and limits the growth by assumption. A lack of deposition by the precursor alone, or a window's upper end, is therefore no sign that it's stable. In the other limit, if its carbon can also become graphite with no barrier, which may be too easy, the precursor alone first goes on depositing at 275 °C in rev-vdW-DF2. Only bare C atoms and chains become graphite, so any other fragments can jam the face, and delay that by over 100 K.", "rev-vdW-DF2": 548.0, "r²SCAN+rVV10": 598.0, "optB88-vdW": 548.0}, {"member": "Rh(MeCp)(chd)", "note": "No temperature can be given in RPBE. The precursor's carbon has no sink in the model's main runs, so any that stays shuts the face, and limits the growth by assumption. A lack of deposition by the precursor alone, or a window's upper end, is therefore no sign that it's stable. In the other limit, if its carbon can also become graphite with no barrier, which may be too easy, the precursor alone first goes on depositing at 275 °C in rev-vdW-DF2. Only bare C atoms and chains become graphite, so any other fragments can jam the face, and delay that by over 100 K.", "rev-vdW-DF2": 548.0, "r²SCAN+rVV10": 573.0, "optB88-vdW": 548.0}, {"member": "Rh(acac)(CO)2", "note": "The precursor's carbon has no sink in the model's main runs, so any that stays shuts the face, and limits the growth by assumption. A lack of deposition by the precursor alone, or a window's upper end, is therefore no sign that it's stable. In the other limit, if its carbon can also become graphite with no barrier, which may be too easy, the precursor alone first goes on depositing at 125 °C in rev-vdW-DF2. Only bare C atoms and chains become graphite, so any other fragments can jam the face, and delay that by over 100 K. Near or below the simulated amounts of C*, DFT's layers rebuild the face or react, so their saturation is unsure, and a real face may go on reacting.", "rev-vdW-DF2": 398.0, "r²SCAN+rVV10": 448.0, "optB88-vdW": 448.0, "RPBE": 398.0}, {"member": "Rh(acac)(cod)", "note": "No temperature can be given in RPBE. The precursor's carbon has no sink in the model's main runs, so any that stays shuts the face, and limits the growth by assumption. A lack of deposition by the precursor alone, or a window's upper end, is therefore no sign that it's stable. In the other limit, if its carbon can also become graphite with no barrier, which may be too easy, the precursor alone first goes on depositing at 275 °C in rev-vdW-DF2. Only bare C atoms and chains become graphite, so any other fragments can jam the face, and delay that by over 100 K.", "rev-vdW-DF2": 548.0, "r²SCAN+rVV10": 598.0, "optB88-vdW": 548.0}, {"member": "Rh(acac)3", "note": "No temperature can be given in RPBE. The precursor's carbon has no sink in the model's main runs, so any that stays shuts the face, and limits the growth by assumption. A lack of deposition by the precursor alone, or a window's upper end, is therefore no sign that it's stable. In the other limit, if its carbon can also become graphite with no barrier, which may be too easy, the precursor alone first goes on depositing at 225 °C in rev-vdW-DF2. Only bare C atoms and chains become graphite, so any other fragments can jam the face, and delay that by over 100 K.", "rev-vdW-DF2": 498.0, "r²SCAN+rVV10": 523.0, "optB88-vdW": 473.0}, {"member": "Rh(cod)Cp", "note": "No temperature can be given in RPBE. The precursor's carbon has no sink in the model's main runs, so any that stays shuts the face, and limits the growth by assumption. A lack of deposition by the precursor alone, or a window's upper end, is therefore no sign that it's stable. In the other limit, if its carbon can also become graphite with no barrier, which may be too easy, the precursor alone first goes on depositing at 275 °C in rev-vdW-DF2. Only bare C atoms and chains become graphite, so any other fragments can jam the face, and delay that by over 100 K.", "rev-vdW-DF2": 548.0, "r²SCAN+rVV10": 598.0, "optB88-vdW": 573.0}, {"member": "Rh(hfac)(CO)2", "note": "No temperature can be given in rev-vdW-DF2, r²SCAN+rVV10, optB88-vdW and RPBE. The precursor's carbon has no sink in the model's main runs, so any that stays shuts the face, and limits the growth by assumption. A lack of deposition by the precursor alone, or a window's upper end, is therefore no sign that it's stable. In the other limit, if its carbon can also become graphite with no barrier, which may be too easy, the precursor alone still stops up to 650 °C in rev-vdW-DF2. Other residues, or fragments that don't reach bare C, can still shut the face, so that is no sign of stability either."}, {"member": "RhCp(CO)2", "note": "As the precursor lands, a ligand already lets go of much of its hold on the metal, so its binding includes that, and its first barriers aren't those of the whole molecule. Whether a search finds such a form is partly chance, and can make similar precursors' binding differ by over 2 eV. The precursor's carbon has no sink in the model's main runs, so any that stays shuts the face, and limits the growth by assumption. A lack of deposition by the precursor alone, or a window's upper end, is therefore no sign that it's stable. Only bare C atoms and chains become graphite, so any other fragments can jam the face, and delay that by over 100 K.", "rev-vdW-DF2": 523.0, "r²SCAN+rVV10": 548.0, "optB88-vdW": 498.0, "RPBE": 498.0}, {"member": "[RhCl(CO)2]2", "note": "The precursor's carbon has no sink in the model's main runs, so any that stays shuts the face, and limits the growth by assumption. A lack of deposition by the precursor alone, or a window's upper end, is therefore no sign that it's stable. In the other limit, if its carbon can also become graphite with no barrier, which may be too easy, the precursor alone first goes on depositing at 200 °C in rev-vdW-DF2. Only bare C atoms and chains become graphite, so any other fragments can jam the face, and delay that by over 100 K. RhCl3 (which is assumed to be as volatile as RhI3) leaves as fast as its vapour pressure in the model allows at 475 to 575 °C in rev-vdW-DF2; 550 to 650 °C in r²SCAN+rVV10; 525 to 650 °C in optB88-vdW. That rate is an upper bound, and the pressure can be several powers of ten off, so any etching, onset or end of growth there is unsure.", "rev-vdW-DF2": 473.0, "r²SCAN+rVV10": 548.0, "optB88-vdW": 473.0, "RPBE": 448.0}], "agreement": {"margin": 25.0, "all methods but RPBE": {"on_each_member's_sign": {"agree": 14, "disagree": 0}, "on_each_pair's_order": {"agree": 39, "disagree": 1, "too_close_to_tell": 51}}, "all methods": {"on_each_member's_sign": {"agree": 14, "disagree": 0}, "on_each_pair's_order": {"agree": 38, "disagree": 1, "too_close_to_tell": 52}}, "r²SCAN+rVV10 against rev-vdW-DF2": {"on_each_member's_sign": {"agree": 14, "disagree": 0}, "on_each_pair's_order": {"agree": 52, "disagree": 0, "too_close_to_tell": 39}, "mean_difference": 37.5, "mean_absolute_difference_as_percent_of_the_mean_size": 7.4, "mean_absolute_difference_in_changes_between_members_as_percent_of_their_mean_size": 48.3}, "optB88-vdW against rev-vdW-DF2": {"on_each_member's_sign": {"agree": 14, "disagree": 0}, "on_each_pair's_order": {"agree": 40, "disagree": 0, "too_close_to_tell": 51}, "mean_difference": -8.93, "mean_absolute_difference_as_percent_of_the_mean_size": 3.9, "mean_absolute_difference_in_changes_between_members_as_percent_of_their_mean_size": 59.2}, "RPBE against rev-vdW-DF2": {"on_each_member's_sign": {"agree": 7, "disagree": 0}, "on_each_pair's_order": {"agree": 7, "disagree": 0, "too_close_to_tell": 14}, "mean_difference": -17.9, "mean_absolute_difference_as_percent_of_the_mean_size": 5.2, "mean_absolute_difference_in_changes_between_members_as_percent_of_their_mean_size": 60.0}}}, {"quantity": "the width of the film's window of self-limited growth up to 400 °C, in K (25 for each temperature in it)", "methods_and_checks": ["Our own mean-field simulations of thermal ALD on one face of the film, every 25 °C from 50 to 650 °C, with rate constants from plane-wave DFT: rev-vdW-DF2's structures and vibrations, and each functional's single points. Doses are 10 Pa of the precursor for 2 s and 100 Pa of each co-reactant for 10 s. optB88-vdW is close kin to rev-vdW-DF2, and RPBE has no dispersion, which can give a molecule a false barrier to landing. The model has only the film's own surface and buries free carbon only where a quantity says so, so it can miss the decomposition that ends a real window. It assumes that by-products never return, so that an uphill cycle can run, that a dose of Si or B limits itself, and that just one layer of a compound film can react in a cycle, and mixes freely. It also assumes that H and a co-reactant's own species don't crowd the precursor's, though in DFT's layers they do. Many windows rest on that, so a note gives rev-vdW-DF2's value with shared crowding where it differs. Each cycle has its own list of steps, whose choice can change a carbon-bearing precursor's growth hundreds of times, and decide whether there is any. A full layer can jam, since a step's products need their whole size in it, which can give a false lack of growth. Growth can be very sensitive to those sizes: making one residue 7% smaller cut one cycle's a hundredfold, and giving fragments that differ only in H their own sizes, in place of one, moved some onsets by over 200 K, in several functionals alike. Growth counts as the film's where it's near its composition, the precursor doesn't go on depositing with its residues, and no one foreign solid stays favoured, with over one atom a nm² of its foreign elements on the face, through all the doses (in unlimited growth, the precursor's) of the last cycle, or of most of the last ones where they swing. One usually is after some dose, so a real film may be impure. Growth doesn't count as self-limited where a longer dose of the precursor, or of a co-reactant with Al or Zn, was found to raise the deposit steeply, to several layers. All four functionals put every checked deposition from a halide, a carbonyl or RuO4 too far uphill, by about half of its enthalpy's mean size, so a lack of growth, or etching, may be false even where they agree. This model missed our pass mark against published processes (70% of each outcome right, and temperatures within 50 K, better than guessing their median and 75% in order). So did an earlier version, whose cases guided its changes. It ran at its own doses, on flat faces, and is fitted to no case, but wasn't built blind to any. Growth counted, self-limited or not, at any temperature that the paper tried, unless one foreign solid stayed favoured. The figures are rev-vdW-DF2's. Its new cases are too few for a pass. Of 6 processes that grew the metal, it grew it in 3, but all of those are just old cases with one more dose. In 6 that grew an oxide or a nitride, it grew no metal, but nothing else either. For 7 precursors, its temperatures of decomposition were a mean 219 K from the published ones (42% of the absolute temperature; +162 K with its sign), or 120 K (23%; +40 K) if their carbon can become graphite, against 85 K for guessing their median. Many of the published ones are only upper bounds, and one is disputed. On the old cases, which are no test of the changes, it grew the metal in 19 of the 24 that did (RPBE in 4, and rev-vdW-DF2 in 2 if every adsorbate crowds every other), and wrongly in 3 of the 11 that didn't. It was off by 78 K (16%; +58 K) in 18 lowest reported temperatures of growth, against 47 K for guessing, and by 267 K (50%; +255 K) in 8 of decomposition, or 126 K (24%; +37 K) with graphite, against 86 K. Temperatures outside 50 to 650 °C count as those ends, and without graphite 9 of the 15 precursors didn't decompose below 650 °C. Most of the processes that grew the metal burn the ligands of Ru, Rh or Ir, and none confirms the model's growth from a chloride, or of a silicide or an aluminide. The model also missed our pass mark on published processes for Co, Cu, Ni, Pt, W and four nitrides, with no silicide or aluminide among them. They were listed beforehand, but the model was then changed after runs on closely related cycles, and a few weren't calculated. In rev-vdW-DF2 it grew the metal in 13 of 15 that did (7 if every adsorbate crowds every other, and 4 in RPBE), though two of those were only a Cu precursor's own decomposition. The count stayed at 13 until more of nitrogen's steps were added, which made it 14, but that came after these results had been seen, so the gain is no test. It grew the metal in just 2 of 12 more that had been set aside as poorer tests. It grew a conducting nitride in 2 of 10 that did, and only from 450 °C. Of 28 that gave an oxide, another nitride or nothing, it wrongly grew the conductor in 11 (4 with that crowding), and nothing in 14. With O₂ or O₃ as the only co-reactant, all 12 processes of Co, Cu, Ni and W really gave oxides, but it gave the metal in 7. It was off by a mean 122 K (23% of the absolute temperature; +89 K with its sign) in 11 lowest reported temperatures of growth, most of all on the nitrides, against 79 K for guessing their median. In 11 temperatures of decomposition, many only bounds and none on Cu or Ni, it was off by 264 K (51%; +264 K), or 135 K (26%; +84 K) with graphite, against 66 K. Those figures count as 650 °C the 2 that didn't grow below that, and the 7 that didn't decompose (1 with graphite)."], "members": [{"member": "Rh(C2H4)2(acac)", "note": "With shared crowding, 0 K. The precursor's own deposition leaves 0 K of rev-vdW-DF2's window if its carbon can also become graphite with no barrier. At 275 °C rev-vdW-DF2 favours solid C after Rh(C2H4)2(acac), by 0.66 eV an atom. The model keeps such atoms on top, for another dose to remove, so a real film may be less pure, or that solid. The precursor's carbon has no sink in the model's main runs, so any that stays shuts the face, and limits the growth by assumption. A lack of deposition by the precursor alone, or a window's upper end, is therefore no sign that it's stable. Only bare C atoms and chains become graphite, so any other fragments can jam the face, and delay that by over 100 K.", "rev-vdW-DF2": 100.0, "r²SCAN+rVV10": 225.0, "optB88-vdW": 0.0, "RPBE": 0.0}, {"member": "Rh(C2H4)2Cp", "note": "With shared crowding, 0 K. The precursor's own deposition leaves 25 K of rev-vdW-DF2's window if its carbon can also become graphite with no barrier. At 350 °C rev-vdW-DF2 favours solid C after Rh(C2H4)2Cp, by 0.82 eV an atom. The model keeps such atoms on top, for another dose to remove, so a real film may be less pure, or that solid. As the precursor lands, a ligand already lets go of much of its hold on the metal, so its binding includes that, and its first barriers aren't those of the whole molecule. Whether a search finds such a form is partly chance, and can make similar precursors' binding differ by over 2 eV. The precursor's carbon has no sink in the model's main runs, so any that stays shuts the face, and limits the growth by assumption. A lack of deposition by the precursor alone, or a window's upper end, is therefore no sign that it's stable. In the other limit, if its carbon can also become graphite with no barrier, which may be too easy, the precursor alone first goes on depositing at 225 °C in rev-vdW-DF2. Only bare C atoms and chains become graphite, so any other fragments can jam the face, and delay that by over 100 K.", "rev-vdW-DF2": 150.0, "optB88-vdW": 0.0, "RPBE": 50.0}, {"member": "Rh(CH2CHCH2)(CO)2", "note": "With shared crowding, 0 K. The precursor's own deposition leaves 100 K of rev-vdW-DF2's window if its carbon can also become graphite with no barrier. The model keeps such atoms on top, for another dose to remove, so a real film may be less pure, or that solid. The precursor's carbon has no sink in the model's main runs, so any that stays shuts the face, and limits the growth by assumption. A lack of deposition by the precursor alone, or a window's upper end, is therefore no sign that it's stable. Only bare C atoms and chains become graphite, so any other fragments can jam the face, and delay that by over 100 K. Near or below the simulated amounts of C*, DFT's layers rebuild the face or react, so their saturation is unsure, and a real face may go on reacting.", "r²SCAN+rVV10": 300.0, "optB88-vdW": 25.0, "RPBE": 0.0}, {"member": "Rh(CH2CHCH2)3", "note": "With shared crowding, 0 K. The precursor's own deposition leaves 100 K of rev-vdW-DF2's window if its carbon can also become graphite with no barrier. The model keeps such atoms on top, for another dose to remove, so a real film may be less pure, or that solid. As the precursor lands, a ligand already lets go of much of its hold on the metal, so its binding includes that, and its first barriers aren't those of the whole molecule. Whether a search finds such a form is partly chance, and can make similar precursors' binding differ by over 2 eV. The precursor's carbon has no sink in the model's main runs, so any that stays shuts the face, and limits the growth by assumption. A lack of deposition by the precursor alone, or a window's upper end, is therefore no sign that it's stable. In the other limit, if its carbon can also become graphite with no barrier, which may be too easy, the precursor alone first goes on depositing at 200 °C in rev-vdW-DF2. Only bare C atoms and chains become graphite, so any other fragments can jam the face, and delay that by over 100 K. Near or below the simulated amounts of C*, DFT's layers rebuild the face or react, so their saturation is unsure, and a real face may go on reacting.", "optB88-vdW": 50.0, "RPBE": 0.0}, {"member": "Rh(CH2CHCHCH2)Cp", "note": "With shared crowding, 0 K. The precursor's own deposition leaves 25 K of rev-vdW-DF2's window if its carbon can also become graphite with no barrier. At 350 °C rev-vdW-DF2 favours solid C after Rh(CH2CHCHCH2)Cp, by 1.04 eV an atom. The model keeps such atoms on top, for another dose to remove, so a real film may be less pure, or that solid. As the precursor lands, a ligand already lets go of much of its hold on the metal, so its binding includes that, and its first barriers aren't those of the whole molecule. Whether a search finds such a form is partly chance, and can make similar precursors' binding differ by over 2 eV. The precursor's carbon has no sink in the model's main runs, so any that stays shuts the face, and limits the growth by assumption. A lack of deposition by the precursor alone, or a window's upper end, is therefore no sign that it's stable. In the other limit, if its carbon can also become graphite with no barrier, which may be too easy, the precursor alone first goes on depositing at 275 °C in rev-vdW-DF2. Only bare C atoms and chains become graphite, so any other fragments can jam the face, and delay that by over 100 K. ", "rev-vdW-DF2": 150.0, "optB88-vdW": 75.0, "RPBE": 0.0}, {"member": "Rh(EtCp)(chd)", "note": "With shared crowding, 0 K. The precursor's own deposition leaves 0 K of rev-vdW-DF2's window if its carbon can also become graphite with no barrier. At 350 °C rev-vdW-DF2 favours solid C after Rh(EtCp)(chd), by 0.66 eV an atom. The model keeps such atoms on top, for another dose to remove, so a real film may be less pure, or that solid. The precursor's carbon has no sink in the model's main runs, so any that stays shuts the face, and limits the growth by assumption. A lack of deposition by the precursor alone, or a window's upper end, is therefore no sign that it's stable. In the other limit, if its carbon can also become graphite with no barrier, which may be too easy, the precursor alone first goes on depositing at 275 °C in rev-vdW-DF2. Only bare C atoms and chains become graphite, so any other fragments can jam the face, and delay that by over 100 K.", "rev-vdW-DF2": 125.0, "optB88-vdW": 0.0, "RPBE": 0.0}, {"member": "Rh(EtCp)(cod)", "note": "The precursor's carbon has no sink in the model's main runs, so any that stays shuts the face, and limits the growth by assumption. A lack of deposition by the precursor alone, or a window's upper end, is therefore no sign that it's stable. In the other limit, if its carbon can also become graphite with no barrier, which may be too easy, the precursor alone first goes on depositing at 275 °C in rev-vdW-DF2. Only bare C atoms and chains become graphite, so any other fragments can jam the face, and delay that by over 100 K.", "rev-vdW-DF2": 0.0, "r²SCAN+rVV10": 125.0, "optB88-vdW": 0.0, "RPBE": 0.0}, {"member": "Rh(MeCp)(chd)", "note": "With shared crowding, 0 K. The precursor's own deposition leaves 50 K of rev-vdW-DF2's window if its carbon can also become graphite with no barrier. The model keeps such atoms on top, for another dose to remove, so a real film may be less pure, or that solid. The precursor's carbon has no sink in the model's main runs, so any that stays shuts the face, and limits the growth by assumption. A lack of deposition by the precursor alone, or a window's upper end, is therefore no sign that it's stable. In the other limit, if its carbon can also become graphite with no barrier, which may be too easy, the precursor alone first goes on depositing at 275 °C in rev-vdW-DF2. Only bare C atoms and chains become graphite, so any other fragments can jam the face, and delay that by over 100 K. ", "rev-vdW-DF2": 200.0, "r²SCAN+rVV10": 300.0, "optB88-vdW": 50.0, "RPBE": 0.0}, {"member": "Rh(acac)(CO)2", "note": "With shared crowding, 0 K. The precursor's own deposition leaves 0 K of rev-vdW-DF2's window if its carbon can also become graphite with no barrier. At 275 °C rev-vdW-DF2 favours solid C after Rh(acac)(CO)2, by 0.77 eV an atom. The model keeps such atoms on top, for another dose to remove, so a real film may be less pure, or that solid. The precursor's carbon has no sink in the model's main runs, so any that stays shuts the face, and limits the growth by assumption. A lack of deposition by the precursor alone, or a window's upper end, is therefore no sign that it's stable. In the other limit, if its carbon can also become graphite with no barrier, which may be too easy, the precursor alone first goes on depositing at 125 °C in rev-vdW-DF2. Only bare C atoms and chains become graphite, so any other fragments can jam the face, and delay that by over 100 K. Near or below the simulated amounts of C*, DFT's layers rebuild the face or react, so their saturation is unsure, and a real face may go on reacting.", "rev-vdW-DF2": 275.0, "r²SCAN+rVV10": 275.0, "optB88-vdW": 0.0, "RPBE": 0.0}, {"member": "Rh(acac)(cod)", "note": "The precursor's carbon has no sink in the model's main runs, so any that stays shuts the face, and limits the growth by assumption. A lack of deposition by the precursor alone, or a window's upper end, is therefore no sign that it's stable. In the other limit, if its carbon can also become graphite with no barrier, which may be too easy, the precursor alone first goes on depositing at 275 °C in rev-vdW-DF2. Only bare C atoms and chains become graphite, so any other fragments can jam the face, and delay that by over 100 K.", "rev-vdW-DF2": 0.0, "r²SCAN+rVV10": 125.0, "optB88-vdW": 0.0, "RPBE": 0.0}, {"member": "Rh(acac)3", "note": "The precursor's carbon has no sink in the model's main runs, so any that stays shuts the face, and limits the growth by assumption. A lack of deposition by the precursor alone, or a window's upper end, is therefore no sign that it's stable. In the other limit, if its carbon can also become graphite with no barrier, which may be too easy, the precursor alone first goes on depositing at 225 °C in rev-vdW-DF2. Only bare C atoms and chains become graphite, so any other fragments can jam the face, and delay that by over 100 K.", "rev-vdW-DF2": 0.0, "r²SCAN+rVV10": 200.0, "optB88-vdW": 0.0, "RPBE": 0.0}, {"member": "Rh(cod)Cp", "note": "The precursor's carbon has no sink in the model's main runs, so any that stays shuts the face, and limits the growth by assumption. A lack of deposition by the precursor alone, or a window's upper end, is therefore no sign that it's stable. In the other limit, if its carbon can also become graphite with no barrier, which may be too easy, the precursor alone first goes on depositing at 275 °C in rev-vdW-DF2. Only bare C atoms and chains become graphite, so any other fragments can jam the face, and delay that by over 100 K.", "rev-vdW-DF2": 0.0, "r²SCAN+rVV10": 125.0, "optB88-vdW": 0.0, "RPBE": 0.0}, {"member": "Rh(hfac)(CO)2", "note": "With shared crowding, 0 K. At 300 °C rev-vdW-DF2 favours solid C after Rh(hfac)(CO)2, by 0.61 eV an atom. The model keeps such atoms on top, for another dose to remove, so a real film may be less pure, or that solid. The precursor's carbon has no sink in the model's main runs, so any that stays shuts the face, and limits the growth by assumption. A lack of deposition by the precursor alone, or a window's upper end, is therefore no sign that it's stable. In the other limit, if its carbon can also become graphite with no barrier, which may be too easy, the precursor alone still stops up to 650 °C in rev-vdW-DF2. Other residues, or fragments that don't reach bare C, can still shut the face, so that is no sign of stability either.", "rev-vdW-DF2": 225.0, "optB88-vdW": 0.0, "RPBE": 0.0}, {"member": "RhCp(CO)2", "note": "With shared crowding, 0 K. The precursor's own deposition leaves 50 K of rev-vdW-DF2's window if its carbon can also become graphite with no barrier. At 350 °C rev-vdW-DF2 favours solid C after RhCp(CO)2, by 1.06 eV an atom. The model keeps such atoms on top, for another dose to remove, so a real film may be less pure, or that solid. As the precursor lands, a ligand already lets go of much of its hold on the metal, so its binding includes that, and its first barriers aren't those of the whole molecule. Whether a search finds such a form is partly chance, and can make similar precursors' binding differ by over 2 eV. The precursor's carbon has no sink in the model's main runs, so any that stays shuts the face, and limits the growth by assumption. A lack of deposition by the precursor alone, or a window's upper end, is therefore no sign that it's stable. Only bare C atoms and chains become graphite, so any other fragments can jam the face, and delay that by over 100 K. ", "rev-vdW-DF2": 150.0, "optB88-vdW": 50.0, "RPBE": 25.0}, {"member": "[RhCl(CO)2]2", "note": "The precursor's carbon has no sink in the model's main runs, so any that stays shuts the face, and limits the growth by assumption. A lack of deposition by the precursor alone, or a window's upper end, is therefore no sign that it's stable. In the other limit, if its carbon can also become graphite with no barrier, which may be too easy, the precursor alone first goes on depositing at 200 °C in rev-vdW-DF2. Only bare C atoms and chains become graphite, so any other fragments can jam the face, and delay that by over 100 K. RhCl3 (which is assumed to be as volatile as RhI3) leaves as fast as its vapour pressure in the model allows at 475 to 575 °C in rev-vdW-DF2; 550 to 650 °C in r²SCAN+rVV10; 525 to 650 °C in optB88-vdW. That rate is an upper bound, and the pressure can be several powers of ten off, so any etching, onset or end of growth there is unsure.", "RPBE": 150.0}, {"member": "[RhCl(PF3)2]2", "rev-vdW-DF2": 300.0, "r²SCAN+rVV10": 375.0}]}]}